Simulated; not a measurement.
{"material": "C2/m CoGe(001) on Fd-3m MgAl₂O₄(100)", "family": "metals on semiconductors and insulators", "design": {"substrate": "MgAl2O4", "film": "CoGe", "fit": 1}, "method": "One abrupt interface between two stoichiometric slabs in vacuum, at 0 K, with the film strained to the substrate. Indices are on the axes of each space group's standard setting. Each crystal was relaxed beforehand in r²SCAN+rVV10 in VASP. The learned potential PET-MAD ranked its faces and endings, and with D3 chose the arrangement, and but for magnetic metals and some other magnets set the film's thinning and inner displacements and each slab's far face, which DFT holds as they are. r²SCAN+rVV10 in our DFT code (PAW, 480 eV, dipole correction) relaxed up to 6 Å on each side of the interface, and the same atoms of each slab alone, for up to three pairs of endings. The values are those of the pair with the highest work of separation less the cost of its two cuts, which is the potential's less what the bare slabs gain in DFT. That pair's bare substrate is then looked up in a table, made once beforehand, of the slabs that this library's calculations relaxed for the same cut of that face. The lowest in the same cell and on the same k-mesh is taken, unless one on another mesh, or in a smaller cell that tiles this one, is clearly lower. Any with more paired anions is passed over. The table's slab is run as it stands, in this cell and on this k-mesh, and here it's 0.78 J/m² lower than the search's own. So the work of separation, the substrate's bare levels and the dipole are that slab's. The field that carries the joined cell's band edges to the interface is still fitted with the search's own slab. That pair's bare film is then compared, by its shape, with a table, made once beforehand, of the substrates that this library's calculations relaxed for the same cut of its face. Here the most like of them lies clearly above the lowest in a cell that tiles this one, of those with no more paired anions. So the film is also started from that lowest slab, strained to fit, and relaxed and run in the same way as the search's. It ends 0.36 J/m² lower, so the work of separation, the film's bare levels and the dipole are that film's. Band edges are those of the unstrained bulk crystals in HSE06, plus any spin–orbit shift, lined up by the atoms' potentials in each slab's middle, and followed to the interface along any field there.", "check_against_measurements": {"summary": "The barriers were compared with published measurements on 249 pairs, whatever face was measured and with a pair's two barriers related by its measured gap, and were 0.45 eV off for electrons and 0.53 for holes (root mean square), with the largest misses on wide gaps. Their differences between two substrates under one metal beat predicting none, though for electrons only narrowly without the gaps of over 5 eV, but those between two metals on one substrate didn't: they were 0.44 eV off against 0.38, though 70% of those measured at 0.2 eV or more had the right sign. The works were compared with those of 62 pairs, mostly from liquid drops on ceramics or glass and then raised by 28% (the median by which the solid metals' calculated surface energies exceed their liquids' measured surface tensions), and were 0.76 J/m² too high on average, most of all on nitrides, SiC and diamond, and their differences were worse than predicting none (1.04 against 0.54 J/m²). The dipole is unchecked. Where two metals' barriers were calculated to differ by 0.65 eV or more, the measured difference was typically a third of that, so a ranking of metals is the calculation's, and may not hold in real contacts. The 25 electron barriers that were calculated at 0.6 eV or less, with 1.5 eV or more for holes, were 0.5 eV too low on average. About a fifth of the library was added after this comparison: most of its magnets, ordered alloys and semimetals, every crystal of over 24 atoms, and those with Pr, Nd or a noble gas. Eleven electron barriers with those metals, seven of them Cr's, were then 0.77 eV off, or 0.43 without Cr on BN, which was 2.2 eV too low. Three more were stopped unfinished.", "properties": {"electron barrier": {"bar": "missed, with an error in a change of substrate of 0.63 eV, against a bar of 0.40 and 1.31 for predicting no change", "least_change_taken_as_resolved": "0.65 eV"}, "hole barrier": {"bar": "missed, with an error in a change of substrate of 0.80 eV, against a bar of 0.40 and 1.71 for predicting no change", "least_change_taken_as_resolved": "0.8 eV"}}, "failed": {"a barrier's change between two metals on one substrate": "an error of 0.44 eV, against a bar of 0.40 and 0.38 for predicting no change", "work of separation": "an error in a change of 1.04 J/m², against a bar of 0.45 and 0.54 for predicting no change"}}, "known_limit": "Against measurements of liquid metals on crystals with a gap, this method's works of separation did worse than predicting no change. They are those of ideal, clean faces, and can be many times the measured ones, above all on diamond, SiC and nitrides. Our DFT code often warns that a k-mesh, which is shifted off Γ, lacks the crystal's symmetry. For 107 bulk crystals with that warning, the HSE06 gaps were within 0.1 eV of VASP's. Its effect on the slabs is untested.", "warnings": ["Nothing tests how far the two crystals would react in time, or whether this interface could be grown. Other faces, endings or oxygen contents can give very different values."], "caution": "Some of these results are doubtful; see the notes after them.", "substrate": {"formula": "MgAl2O4", "space_group": "Fd-3m", "lattice_lengths_A": [8.062, 8.062, 8.062], "face": "(100)", "cells_in_the_ending": 1, "outer_planes_before_relaxing": "AlO₂, Mg at 1.1 Å, Al₂O₄ at 2.1 Å (the cut goes through a plane of Al₂O₄, and leaves it partly filled, with AlO₂)", "on_the_relaxed_bare_face": "each element's outermost atom lies at a depth of 0.0 Å for O, 1.0 Å for Al and 1.2 Å for Mg", "hse06_gap_eV": 7.27, "r2scan_rvv10_gap_without_spin_orbit_coupling_eV": 6.22, "spin_orbit_coupling_included": false, "bare_ionisation_energy_eV": 8.99, "bare_electron_affinity_eV": 1.72}, "film": {"formula": "CoGe", "space_group": "C2/m", "lattice_lengths_A": [11.555, 3.704, 4.861], "face": "(001)", "cells_in_the_ending": 1, "outer_planes_before_relaxing": "Co, Ge at 0.9 Å, CoGe at 1.5 Å, Co at 2.4 Å", "on_the_relaxed_bare_face": "each element's outermost atom lies at a depth of 0.0 Å for Co and 0.7 Å for Ge", "note": "The lattice lengths are the unstrained crystal's, and the bare levels the strained film's.", "bare_work_function_eV": 4.23}, "fit": "3 cells of CoGe(001) on 2 of MgAl₂O₄(100), with [130] along [001], in 65.0 Å² and 198 atoms; the film is strained by +2.6% and −1.3% in the plane and −0.4% along its normal", "values": {"electron_barrier_eV": 3.59, "hole_barrier_eV": 3.68, "work_of_separation_J_per_m2": null, "shortest_distance_across_A": 1.84, "interface_dipole_eV": null}, "standard_errors": {}, "definitions": {"electron_barrier_eV": "The substrate's conduction edge less the Fermi level.", "hole_barrier_eV": "The Fermi level less the substrate's valence edge.", "work_of_separation_J_per_m2": "The energy to part the interface into two relaxed slabs, with the film still strained.", "shortest_distance_across_A": "The shortest distance between an atom of the substrate and one of the film.", "interface_dipole_eV": "How far joining raises the film's levels against the substrate's, from where a common vacuum level puts them."}, "search": ["MgAl₂O₄ ends, before relaxing and in one cell of its face, in AlO₂, Mg at 1.1 Å, Al₂O₄ at 2.1 Å (the cut goes through a plane of Al₂O₄, and leaves it partly filled, with AlO₂)", "CoGe ends, before relaxing and in one cell of its face, in Co, Ge at 0.9 Å, CoGe at 1.5 Å, Co at 2.4 Å"], "other_endings": null, "bonding": "shortest distance across 1.84 Å (Co–O, the film's atom first); contacts within 1.17 times their covalent radii and 0.7 Å of both atoms' shortest: Co–O 4.6 per nm² at 1.84–1.85 Å, Ge–O 1.5 per nm² at 1.97 Å, Ge–Al 1.5 per nm² at 2.57 Å, Co–Al 1.5 per nm² at 2.66 Å, Ge–Mg 1.5 per nm² at 3.02 Å", "structure": {"cell_A": [[5.7, 5.7, 0.0], [-5.7, 5.7, 0.0], [0.0, 0.0, 48.0]], "symbols": "O Al O Mg O O Al Al O O Mg O O Al Al O O Mg O O Al Al O O Mg O O Al Al O O Mg O O Al Al O O Mg O O Al Al O O Mg O O Al Al O O Mg O O Al Al O O Mg O Al O O Al O Mg O O Al Al O O Mg O O Al Al O O Mg O O Al Al O O Mg O O Al Al O O Mg O O Al Al O O Mg O O Al Al O O Mg O O Al Al O O Mg O O Al Al O O Mg O Al O Ge Ge Co Co Co Ge Ge Co Ge Ge Co Co Co Ge Ge Co Ge Ge Co Co Co Ge Ge Co Ge Ge Co Co Co Ge Ge Co Ge Ge Co Co Co Ge Ge Co Ge Ge Co Co Co Ge Ge Co Ge Ge Co Co Co Ge Ge Co Ge Ge Co Co Co Ge Ge Co Ge Ge Co Co Co Ge Ge Co", "substrate_atoms": 126, "positions_from_the_learned_potential_A": [[1.28, 3.2, 7.46], [-0.04, 3.94, 8.09], [4.09, 4.57, 8.0], [2.75, 3.1, 8.63], [-0.09, 1.12, 9.7], [0.09, 4.37, 9.83], [-1.52, 5.61, 9.74], [-4.35, 5.75, 10.06], [2.71, 4.44, 10.08], [-2.92, 6.97, 9.81], [0.01, 2.7, 10.87], [-4.14, 5.78, 11.87], [-1.61, 5.71, 11.75], [-2.83, 7.15, 11.89], [2.83, 4.28, 11.91], [-1.58, 8.55, 11.99], [1.57, 2.84, 12.02], [-0.06, 5.7, 12.91], [2.85, 4.12, 13.81], [-2.85, 7.28, 13.81], [1.43, 2.85, 13.91], [-1.43, 8.55, 13.91], [0.0, 1.58, 14.02], [-0.0, 9.82, 14.02], [-2.85, 5.7, 14.92], [-1.27, 8.55, 15.82], [1.27, 2.85, 15.82], [-0.0, 4.28, 15.93], [0.0, 1.43, 15.93], [-4.43, 5.7, 16.04], [-1.27, 5.7, 16.04], [-2.85, 8.55, 16.94], [-0.0, 6.97, 17.84], [-0.0, 10.13, 17.84], [-1.43, 5.7, 17.95], [-4.28, 5.7, 17.95], [2.85, 4.43, 18.05], [-2.85, 6.97, 18.05], [-0.0, 8.55, 18.95], [-4.12, 5.7, 19.85], [-1.58, 5.7, 19.85], [-2.85, 7.13, 19.96], [2.85, 4.28, 19.96], [-1.58, 8.55, 20.07], [1.58, 2.85, 20.07], [-0.0, 11.36, 20.95], [2.86, 4.13, 21.87], [-2.84, 7.28, 21.86], [1.45, 2.85, 21.96], [-1.42, 8.56, 21.99], [0.03, 1.57, 21.99], [0.02, 4.08, 22.08], [-2.82, 5.71, 23.01], [-1.33, 8.57, 23.91], [1.26, 2.78, 23.88], [-0.06, 4.23, 23.99], [-0.0, 1.38, 23.79], [-4.37, 5.81, 24.26], [-1.15, 5.67, 23.91], [-2.9, 8.5, 25.1], [0.03, 4.12, 25.83], [-4.21, 5.56, 26.11], [-3.0, 6.91, 26.27], [1.28, 8.9, 7.46], [-0.04, 9.64, 8.09], [-1.61, 4.57, 8.0], [-2.95, 3.1, 8.63], [-0.09, 6.82, 9.7], [0.09, 10.07, 9.83], [4.18, 5.61, 9.74], [1.35, 5.75, 10.06], [-2.99, 4.44, 10.08], [2.79, 6.97, 9.81], [0.01, 8.4, 10.87], [1.56, 5.78, 11.87], [4.09, 5.71, 11.75], [2.87, 7.15, 11.89], [-2.87, 4.28, 11.91], [-1.58, 2.85, 11.99], [1.57, 8.54, 12.02], [5.64, 5.7, 12.91], [-2.85, 4.12, 13.81], [2.85, 7.28, 13.81], [1.43, 8.55, 13.91], [-1.43, 2.85, 13.91], [0.0, 7.28, 14.02], [-0.0, 4.12, 14.02], [2.85, 5.7, 14.92], [-1.27, 2.85, 15.82], [1.27, 8.55, 15.82], [-0.0, 9.98, 15.93], [-0.0, 7.13, 15.93], [1.27, 5.7, 16.04], [4.43, 5.7, 16.04], [2.85, 8.55, 16.94], [-0.0, 1.27, 17.84], [-0.0, 4.43, 17.84], [4.28, 5.7, 17.95], [1.43, 5.7, 17.95], [-2.85, 4.43, 18.05], [2.85, 6.97, 18.05], [-0.0, 2.85, 18.95], [1.58, 5.7, 19.85], [4.12, 5.7, 19.85], [2.85, 7.13, 19.96], [-2.85, 4.28, 19.96], [-1.58, 2.85, 20.07], [1.58, 8.55, 20.07], [-0.01, 5.7, 21.01], [-2.85, 4.13, 21.86], [2.85, 7.26, 21.86], [1.44, 8.55, 21.99], [-1.44, 2.85, 21.95], [0.02, 7.31, 22.1], [0.02, 9.83, 22.12], [2.89, 5.69, 23.02], [-1.3, 2.77, 23.87], [1.31, 8.55, 23.88], [-0.05, 9.98, 24.05], [-0.07, 7.13, 24.01], [1.4, 5.63, 24.28], [4.53, 5.75, 24.03], [2.85, 8.39, 25.07], [0.22, 10.02, 25.85], [0.95, 5.62, 26.05], [0.11, 7.13, 25.83], [4.43, 5.14, 40.54], [1.31, 7.04, 39.89], [-0.04, 5.14, 39.77], [2.52, 5.14, 39.23], [-0.77, 7.04, 38.18], [3.51, 7.04, 38.14], [0.67, 5.14, 37.52], [2.92, 5.14, 36.75], [-0.49, 7.03, 35.82], [2.41, 7.04, 35.37], [0.98, 5.13, 35.15], [3.37, 5.13, 34.33], [0.06, 7.04, 33.5], [4.32, 7.03, 33.29], [1.51, 5.14, 32.8], [3.79, 5.18, 31.93], [0.39, 7.01, 31.13], [3.18, 7.02, 30.45], [1.8, 5.04, 30.37], [4.24, 5.17, 29.49], [1.05, 6.98, 28.81], [-0.4, 5.16, 28.65], [2.48, 4.76, 27.96], [4.73, 4.83, 27.15], [-1.28, 3.24, 40.54], [-4.39, 5.14, 39.89], [-0.04, 8.94, 39.77], [-3.18, 3.24, 39.23], [4.93, 5.14, 38.18], [-2.19, 5.14, 38.14], [0.67, 8.94, 37.52], [-2.78, 3.24, 36.75], [-0.49, 10.83, 35.82], [-3.29, 5.14, 35.37], [0.98, 8.93, 35.15], [-2.33, 3.23, 34.33], [0.06, 10.84, 33.5], [-1.38, 5.13, 33.29], [1.51, 8.94, 32.8], [-1.94, 3.19, 31.92], [0.34, 10.91, 31.06], [-2.44, 5.11, 30.58], [1.75, 8.99, 30.34], [-1.51, 3.2, 29.49], [-4.69, 5.32, 28.71], [-0.27, 8.91, 28.66], [-3.24, 3.48, 27.92], [-1.01, 3.39, 27.16], [-1.28, 7.04, 40.54], [1.31, 3.24, 39.89], [-0.04, 1.34, 39.77], [-3.18, 7.04, 39.23], [-0.77, 3.24, 38.18], [-2.19, 8.94, 38.14], [0.67, 1.34, 37.52], [-2.78, 7.04, 36.75], [-0.49, 3.23, 35.82], [2.41, 3.24, 35.37], [0.98, 1.33, 35.15], [-2.33, 7.03, 34.33], [0.06, 3.24, 33.5], [-1.38, 8.93, 33.29], [-4.19, 7.04, 32.8], [-1.9, 7.02, 31.98], [0.32, 3.16, 31.09], [-2.37, 8.96, 30.64], [-3.84, 7.05, 30.49], [-1.42, 7.04, 29.64], [0.88, 3.13, 28.81], [-0.61, 1.3, 28.12], [-3.26, 7.24, 28.18], [-1.0, 7.13, 27.31]], "relaxed_positions_A": [[1.28, 3.2, 7.46], [-0.04, 3.94, 8.09], [4.09, 4.57, 8.0], [2.75, 3.1, 8.63], [-0.09, 1.12, 9.7], [0.09, 4.37, 9.83], [-1.52, 5.61, 9.74], [-4.35, 5.75, 10.06], [2.71, 4.44, 10.08], [-2.92, 6.97, 9.81], [0.01, 2.7, 10.87], [-4.14, 5.78, 11.87], [-1.61, 5.71, 11.75], [-2.83, 7.15, 11.89], [2.83, 4.28, 11.91], [-1.58, 8.55, 11.99], [1.57, 2.84, 12.02], [-0.06, 5.7, 12.91], [2.85, 4.12, 13.81], [-2.85, 7.28, 13.81], [1.43, 2.85, 13.91], [-1.43, 8.55, 13.91], [0.0, 1.58, 14.02], [0.0, 9.82, 14.02], [-2.85, 5.7, 14.92], [-1.27, 8.55, 15.82], [1.27, 2.85, 15.82], [0.0, 4.28, 15.93], [0.0, 1.43, 15.93], [-4.43, 5.7, 16.04], [-1.27, 5.7, 16.04], [-2.85, 8.55, 16.94], [0.0, 6.97, 17.84], [0.0, 10.13, 17.84], [-1.43, 5.7, 17.95], [-4.28, 5.7, 17.95], [2.85, 4.43, 18.05], [-2.85, 6.97, 18.05], [0.0, 8.55, 18.95], [-4.12, 5.7, 19.85], [-1.58, 5.7, 19.85], [-2.85, 7.13, 19.96], [2.85, 4.28, 19.96], [-1.58, 8.55, 20.07], [1.58, 2.85, 20.07], [-0.0, 11.35, 20.95], [2.86, 4.12, 21.88], [-2.84, 7.27, 21.87], [1.44, 2.85, 21.96], [-1.42, 8.55, 21.99], [0.02, 1.56, 22.0], [0.02, 4.07, 22.08], [-2.82, 5.69, 23.02], [-1.32, 8.56, 23.93], [1.26, 2.77, 23.87], [-0.07, 4.22, 23.98], [-0.01, 1.36, 23.8], [-4.36, 5.8, 24.28], [-1.17, 5.67, 23.93], [-2.9, 8.39, 25.05], [0.06, 4.1, 25.82], [-4.17, 5.52, 26.13], [-2.98, 6.89, 26.31], [1.28, 8.9, 7.46], [-0.04, 9.64, 8.09], [-1.61, 4.57, 8.0], [-2.95, 3.1, 8.63], [-0.09, 6.82, 9.7], [0.09, 10.07, 9.83], [4.18, 5.61, 9.74], [1.35, 5.75, 10.06], [-2.99, 4.44, 10.08], [2.79, 6.97, 9.81], [0.01, 8.4, 10.87], [1.56, 5.78, 11.87], [4.09, 5.71, 11.75], [2.87, 7.15, 11.89], [-2.87, 4.28, 11.91], [-1.58, 2.85, 11.99], [1.57, 8.54, 12.02], [5.64, 5.7, 12.91], [-2.85, 4.12, 13.81], [2.85, 7.28, 13.81], [1.43, 8.55, 13.91], [-1.43, 2.85, 13.91], [0.0, 7.28, 14.02], [0.0, 4.12, 14.02], [2.85, 5.7, 14.92], [-1.27, 2.85, 15.82], [1.27, 8.55, 15.82], [0.0, 9.98, 15.93], [0.0, 7.13, 15.93], [1.27, 5.7, 16.04], [4.43, 5.7, 16.04], [2.85, 8.55, 16.94], [0.0, 1.27, 17.84], [0.0, 4.43, 17.84], [4.28, 5.7, 17.95], [1.43, 5.7, 17.95], [-2.85, 4.43, 18.05], [2.85, 6.97, 18.05], [0.0, 2.85, 18.95], [1.58, 5.7, 19.85], [4.12, 5.7, 19.85], [2.85, 7.13, 19.96], [-2.85, 4.28, 19.96], [-1.58, 2.85, 20.07], [1.58, 8.55, 20.07], [-0.01, 5.7, 21.0], [-2.85, 4.12, 21.87], [2.85, 7.26, 21.87], [1.44, 8.55, 22.01], [-1.44, 2.84, 21.95], [0.02, 7.3, 22.11], [0.02, 9.82, 22.14], [2.89, 5.68, 23.03], [-1.3, 2.76, 23.87], [1.31, 8.55, 23.91], [-0.05, 9.97, 24.07], [-0.05, 7.1, 24.03], [1.37, 5.63, 24.24], [4.52, 5.73, 24.05], [2.85, 8.37, 25.09], [0.21, 10.04, 25.88], [0.99, 5.58, 26.04], [0.13, 7.1, 25.86], [4.44, 5.19, 40.6], [1.32, 7.09, 39.94], [-0.03, 5.19, 39.82], [2.53, 5.19, 39.28], [-0.76, 7.1, 38.24], [3.53, 7.09, 38.2], [0.68, 5.19, 37.57], [2.94, 5.19, 36.8], [-0.48, 7.09, 35.88], [2.43, 7.09, 35.42], [0.99, 5.18, 35.21], [3.38, 5.19, 34.38], [0.07, 7.1, 33.55], [4.34, 7.08, 33.34], [1.52, 5.19, 32.85], [3.77, 5.23, 31.96], [0.38, 7.08, 31.2], [3.15, 7.08, 30.49], [1.77, 5.12, 30.38], [4.21, 5.23, 29.53], [1.07, 7.08, 28.91], [-0.36, 5.21, 28.69], [2.48, 4.78, 27.97], [4.75, 4.92, 27.18], [-1.26, 3.29, 40.6], [-4.38, 5.19, 39.94], [-0.03, 8.99, 39.82], [-3.17, 3.29, 39.28], [4.95, 5.19, 38.24], [-2.17, 5.19, 38.2], [0.68, 8.99, 37.57], [-2.76, 3.29, 36.8], [-0.48, 10.89, 35.88], [-3.27, 5.19, 35.42], [0.99, 8.98, 35.21], [-2.32, 3.29, 34.38], [0.07, 10.9, 33.55], [-1.36, 5.18, 33.34], [1.52, 8.99, 32.85], [-1.95, 3.24, 31.97], [0.34, 10.97, 31.1], [-2.43, 5.17, 30.62], [1.73, 9.08, 30.37], [-1.51, 3.25, 29.56], [-4.76, 5.38, 28.72], [-0.3, 8.96, 28.66], [-3.24, 3.53, 27.95], [-1.02, 3.47, 27.19], [-1.26, 7.09, 40.6], [1.32, 3.29, 39.94], [-0.03, 1.39, 39.82], [-3.17, 7.09, 39.28], [-0.76, 3.29, 38.24], [-2.17, 8.99, 38.2], [0.68, 1.39, 37.57], [-2.76, 7.09, 36.8], [-0.48, 3.29, 35.88], [2.43, 3.29, 35.42], [0.99, 1.38, 35.21], [-2.32, 7.09, 34.38], [0.07, 3.3, 33.55], [-1.36, 8.98, 33.34], [-4.18, 7.09, 32.85], [-1.89, 7.08, 32.03], [0.33, 3.2, 31.15], [-2.41, 9.01, 30.65], [-3.81, 7.08, 30.55], [-1.43, 7.1, 29.67], [0.88, 3.15, 28.88], [-0.67, 1.39, 28.14], [-3.29, 7.23, 28.22], [-0.98, 7.12, 27.35]], "largest_force_eV_per_A": 0.036}, "notes_on_the_results": {"warnings": ["MgAl₂O₄'s bare levels, and so the dipole, are those of its partly filled plane, and may be far from a real surface's. So may the line-up, where the crystals hardly bond.", "The joined cell has rearranged, moving an atom of O in MgAl₂O₄ by 2.7 Å, and another search could end elsewhere.", "Alone, the slab of MgAl₂O₄ has rearranged, moving an atom of O by 2.8 Å. Its bare levels are that slab's, and the work is measured against it.", "Alone, the slab of CoGe has rearranged, moving an atom of Co by 2.8 Å. Its bare levels are that slab's, and the work is measured against it.", "The joined cell is the search's own, and wasn't started again from the lower bare slabs, so it may not be the lowest. A lower one would have a higher work, and could have another line-up and dipole.", "The comparison with measurements had each search's own bare slabs and joined cell, so it doesn't test a work that is found this way."], "why_null": "Values of work_of_separation_J_per_m2, interface_dipole_eV and other_endings that aren't known to be sound are left out."}, "run_times": ["structure search with the learned potential PET-MAD and D3 (198 atoms): 1,110 s on 16 vCPUs (AMD EPYC).", "r²SCAN+rVV10 potentials and edges of a bulk crystal in our DFT code (14 atoms): 4 s on 16 vCPUs (AMD EPYC).", "HSE06 band edges of a bulk crystal in our DFT code (14 atoms): 11 s on 16 vCPUs (Intel Xeon).", "r²SCAN+rVV10 relaxation of a slab in our DFT code, 7 runs (72 to 198 atoms): 69 to 597 s each on 16 vCPUs (AMD EPYC).", "r²SCAN+rVV10 single point of a slab in our DFT code, 7 runs (72 to 198 atoms): 56 to 642 s each on 16 vCPUs (AMD EPYC, Intel Xeon).", "r²SCAN+rVV10 single point of the table's slab in our DFT code (126 atoms): 104 s on 16 vCPUs (Intel Xeon).", "r²SCAN+rVV10 relaxation of the film that starts from the table's slab in our DFT code (72 atoms): 249 s on 16 vCPUs (Intel Xeon).", "r²SCAN+rVV10 single point of the film that starts from the table's slab in our DFT code (72 atoms): 247 s on 16 vCPUs (Intel Xeon).", "HSE06 band edges of MgAl₂O₄, at listed points and over the zone, in our DFT code (14 atoms): 17 s on 16 vCPUs (AMD EPYC)."]}